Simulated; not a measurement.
{"material": "Cmcm SrSn(111) on Pnma Ca₃SiO(100)", "family": "metals on semiconductors and insulators", "design": {"substrate": "Ca3SiO", "film": "SrSn", "fit": 1}, "method": "One abrupt interface between two stoichiometric slabs in vacuum, at 0 K, with the film strained to the substrate. Indices are on the axes of each space group's standard setting. Each crystal was relaxed beforehand in r²SCAN+rVV10 in VASP. The learned potential PET-MAD ranked its faces and endings, and with D3 chose the arrangement, and but for magnetic metals and some other magnets set the film's thinning and inner displacements and each slab's far face, which DFT holds as they are. r²SCAN+rVV10 in our DFT code (PAW, 480 eV, dipole correction) relaxed up to 6 Å on each side of the interface, and the same atoms of each slab alone, for up to three pairs of endings. The values are those of the pair with the highest work of separation less the cost of its two cuts, which is the potential's less what the bare slabs gain in DFT. Band edges are those of the unstrained bulk crystals in HSE06, plus any spin–orbit shift from r²SCAN in VASP, lined up by the atoms' potentials in each slab's middle, and followed to the interface along any field there.", "check_against_measurements": {"summary": "The barriers were compared with published measurements on 249 pairs, whatever face was measured and with a pair's two barriers related by its measured gap, and were 0.45 eV off for electrons and 0.53 for holes (root mean square), with the largest misses on wide gaps. Their differences between two substrates under one metal beat predicting none, though for electrons only narrowly without the gaps of over 5 eV, but those between two metals on one substrate didn't: they were 0.44 eV off against 0.38, though 70% of those measured at 0.2 eV or more had the right sign. The works were compared with those of 62 pairs, mostly from liquid drops on ceramics or glass and then raised by 28% (the median by which the solid metals' calculated surface energies exceed their liquids' measured surface tensions), and were 0.76 J/m² too high on average, most of all on nitrides, SiC and diamond, and their differences were worse than predicting none (1.04 against 0.54 J/m²). The dipole is unchecked. Where two metals' barriers were calculated to differ by 0.65 eV or more, the measured difference was typically a third of that, so a ranking of metals is the calculation's, and may not hold in real contacts. The 25 electron barriers that were calculated at 0.6 eV or less, with 1.5 eV or more for holes, were 0.5 eV too low on average. About a fifth of the library was added after this comparison: most of its magnets, ordered alloys and semimetals, every crystal of over 24 atoms, and those with Pr, Nd or a noble gas. Eleven electron barriers with those metals, seven of them Cr's, were then 0.77 eV off, or 0.43 without Cr on BN, which was 2.2 eV too low. Three more were stopped unfinished.", "properties": {"electron barrier": {"bar": "missed, with an error in a change of substrate of 0.63 eV, against a bar of 0.40 and 1.31 for predicting no change", "least_change_taken_as_resolved": "0.65 eV"}, "hole barrier": {"bar": "missed, with an error in a change of substrate of 0.80 eV, against a bar of 0.40 and 1.71 for predicting no change", "least_change_taken_as_resolved": "0.8 eV"}}, "failed": {"a barrier's change between two metals on one substrate": "an error of 0.44 eV, against a bar of 0.40 and 0.38 for predicting no change", "work of separation": "an error in a change of 1.04 J/m², against a bar of 0.45 and 0.54 for predicting no change"}}, "known_limit": "Against measurements of liquid metals on crystals with a gap, this method's works of separation did worse than predicting no change. They are those of ideal, clean faces, and can be many times the measured ones, above all on diamond, SiC and nitrides.", "warnings": ["Nothing tests how far the two crystals would react in time, or whether this interface could be grown. Other faces, endings or oxygen contents can give very different values."], "caution": "Some of these results are doubtful; see the notes after them.", "substrate": {"formula": "Ca3SiO", "space_group": "Pnma", "lattice_lengths_A": [6.632, 9.374, 6.652], "face": "(100)", "cells_in_the_ending": 1, "outer_planes_before_relaxing": "Ca₂, Ca₂Si₂O₂ at 1.7 Å (the cut goes through a plane of Ca₄, and leaves it partly filled, with Ca₂)", "on_the_relaxed_bare_face": "each element's outermost atom lies at a depth of 0.0 Å for Ca, 1.2 Å for O and 1.4 Å for Si", "hse06_gap_eV": 0.55, "r2scan_rvv10_gap_without_spin_orbit_coupling_eV": 0.27, "spin_orbit_coupling_included": false, "bare_ionisation_energy_eV": 1.89, "bare_electron_affinity_eV": 1.34}, "film": {"formula": "SrSn", "space_group": "Cmcm", "lattice_lengths_A": [5.071, 12.067, 4.5], "face": "(111)", "cells_in_the_ending": 1, "outer_planes_before_relaxing": "SrSn, SrSn at 1.0 Å", "on_the_relaxed_bare_face": "each element's outermost atom lies at a depth of 0.0 Å for Sn and 0.1 Å for Sr", "note": "The lattice lengths are the unstrained crystal's, and the bare levels the strained film's.", "bare_work_function_eV": 3.46}, "fit": "3 cells of SrSn(111) on 2 of Ca₃SiO(100), with [10-1] along [001], in 124.7 Å² and 188 atoms; the film is strained by +1.9% and −4.0% in the plane and +0.5% along its normal", "values": {"electron_barrier_eV": 0.78, "hole_barrier_eV": -0.22, "work_of_separation_J_per_m2": 0.8, "shortest_distance_across_A": 2.93, "interface_dipole_eV": 1.35}, "standard_errors": {"electron_barrier_eV": 0.22, "hole_barrier_eV": 0.22, "interface_dipole_eV": 0.22}, "definitions": {"electron_barrier_eV": "The substrate's conduction edge less the Fermi level.", "hole_barrier_eV": "The Fermi level less the substrate's valence edge.", "work_of_separation_J_per_m2": "The energy to part the interface into two relaxed slabs, with the film still strained.", "shortest_distance_across_A": "The shortest distance between an atom of the substrate and one of the film.", "interface_dipole_eV": "How far joining raises the film's levels against the substrate's, from where a common vacuum level puts them.", "standard_errors": "Rough allowances for tied endings, a field in a slab, charge in r²SCAN's bands or a semimetal's gap on the k-mesh. They aren't statistical, and leave out the method's own error."}, "search": ["the learned potential PET-MAD, with D3's dispersion, relaxed 64 placings of 3 pairs of endings, and has a work of separation of 0.89 J/m² for this one", "Ca₃SiO ends, before relaxing and in one cell of its face, in Ca₂, Ca₂Si₂O₂ at 1.7 Å (the cut goes through a plane of Ca₄, and leaves it partly filled, with Ca₂)", "SrSn ends, before relaxing and in one cell of its face, in SrSn, SrSn at 1.0 Å"], "other_endings": ["in the same DFT with Ca₃SiO ending in Ca₂, Ca₂Si₂O₂ at 1.6 Å (the cut goes through a plane of Ca₄, and leaves it partly filled, with Ca₂), which ranks 0.06 J/m² behind: electron barrier 0.88 eV, hole barrier −0.32 eV, dipole +1.20 eV and work of separation 0.70 J/m², with a bare ionisation energy of 1.94 eV for Ca₃SiO and Sn–Ca nearest across (its joined cell's furthest atom, of Ca, moved 0.84 Å; less sure, for charge in r²SCAN's own bands and a negative barrier)", "in the same DFT with Ca₃SiO ending in another arrangement of the same planes, which ranks 0.09 J/m² behind: electron barrier 0.81 eV, hole barrier −0.25 eV, dipole +1.26 eV and work of separation 0.71 J/m², with a bare ionisation energy of 1.95 eV for Ca₃SiO and Sn–Si nearest across (its joined cell's furthest atom, of Ca, moved 0.76 Å; less sure, for charge in r²SCAN's own bands and a negative barrier)"], "bonding": "shortest distance across 2.93 Å (Sn–Si, the film's atom first); contacts within 1.17 times their covalent radii and 0.7 Å of both atoms' shortest: Sn–Ca 6.4 per nm² at 2.97–3.60 Å, Sr–Ca 4.8 per nm² at 3.51–4.23 Å, Sr–Si 0.8 per nm² at 3.53 Å", "structure": {"cell_A": [[6.652, 0.0, 0.0], [0.0, 18.749, 0.0], [0.0, 0.0, 50.4]], "symbols": "Ca Ca Si Ca O O Ca Si Ca Ca Ca Ca Si Ca O O Ca Si Ca Ca Ca Ca Si Ca O O Ca Si Ca Ca Ca Ca Si Ca O O Ca Si Ca Ca Ca Ca Si Ca O O Ca Si Ca Ca Ca Ca Si Ca O O Ca Si Ca Ca Ca Ca Si Ca O O Ca Si Ca Ca Ca Ca Si Ca O O Ca Si Ca Ca Ca Ca Si Ca O O Ca Si Ca Ca Ca Ca Si Ca O O Ca Si Ca Ca Ca Ca Si Ca O O Ca Si Ca Ca Ca Ca Si Ca O O Ca Si Ca Ca Ca Ca Si Ca O O Ca Si Ca Ca Ca Ca Si Ca O O Ca Si Ca Ca Sn Sr Sr Sn Sn Sr Sr Sn Sn Sr Sr Sn Sn Sr Sr Sn Sn Sr Sr Sn Sn Sr Sr Sn Sn Sr Sr Sn Sn Sr Sr Sn Sn Sr Sr Sn Sn Sr Sr Sn Sn Sr Sr Sn Sn Sr Sr Sn", "substrate_atoms": 140, "positions_from_the_learned_potential_A": [[0.98, 4.7, 7.56], [5.63, 0.01, 7.57], [6.6, 7.0, 8.98], [3.2, 2.33, 8.73], [3.0, 4.68, 8.72], [3.62, 18.74, 8.74], [3.45, 7.0, 8.73], [0.02, 2.32, 8.99], [1.6, 9.25, 10.24], [1.73, 4.81, 10.6], [4.89, 0.12, 10.63], [5.02, 4.56, 10.3], [3.32, 7.05, 12.1], [0.2, 2.34, 12.12], [6.64, 4.68, 12.14], [0.02, 18.75, 12.13], [6.45, 7.03, 12.12], [3.34, 2.37, 12.13], [1.71, 9.22, 13.71], [1.71, 4.84, 13.71], [5.03, 0.16, 13.8], [5.03, 4.53, 13.8], [0.0, 7.03, 15.4], [3.11, 2.34, 15.41], [3.33, 4.69, 15.41], [3.33, 0.0, 15.41], [3.54, 7.03, 15.42], [6.65, 2.34, 15.43], [1.62, 9.22, 17.03], [1.62, 4.84, 17.03], [4.95, 0.16, 17.11], [4.95, 4.53, 17.11], [3.32, 7.03, 18.71], [0.22, 2.34, 18.73], [0.0, 4.69, 18.73], [0.0, 0.0, 18.73], [6.43, 7.03, 18.73], [3.33, 2.34, 18.74], [1.71, 9.22, 20.34], [1.71, 4.84, 20.34], [5.03, 0.16, 20.43], [5.03, 4.53, 20.43], [0.0, 7.03, 22.03], [3.11, 2.34, 22.04], [3.33, 4.69, 22.04], [3.33, 0.0, 22.04], [3.54, 7.03, 22.05], [6.65, 2.34, 22.06], [1.62, 9.22, 23.66], [1.62, 4.84, 23.66], [4.95, 0.16, 23.75], [4.95, 4.53, 23.75], [3.33, 7.02, 25.23], [0.19, 2.35, 25.39], [0.0, 4.71, 25.28], [6.64, 18.74, 25.31], [6.47, 7.05, 25.29], [3.33, 2.35, 25.29], [1.8, 9.11, 26.85], [1.65, 4.85, 27.15], [5.08, 0.05, 27.27], [4.88, 4.7, 26.79], [6.63, 7.0, 28.44], [3.25, 2.38, 28.6], [3.54, 4.71, 28.57], [3.12, 0.06, 28.56], [3.46, 6.96, 29.18], [0.11, 2.36, 28.44], [1.16, 9.12, 29.89], [5.56, 4.61, 29.7], [0.98, 14.07, 7.56], [5.63, 9.38, 7.57], [6.6, 16.38, 8.98], [3.2, 11.7, 8.73], [3.0, 14.05, 8.72], [3.62, 9.36, 8.74], [3.45, 16.37, 8.73], [0.02, 11.7, 8.99], [1.6, 18.62, 10.24], [1.73, 14.18, 10.6], [4.89, 9.49, 10.63], [5.02, 13.94, 10.3], [3.32, 16.42, 12.1], [0.2, 11.71, 12.12], [6.64, 14.06, 12.14], [0.02, 9.37, 12.13], [6.45, 16.4, 12.12], [3.34, 11.75, 12.13], [1.71, 18.59, 13.71], [1.71, 14.22, 13.71], [5.03, 9.53, 13.8], [5.03, 13.91, 13.8], [0.0, 16.41, 15.4], [3.11, 11.72, 15.41], [3.33, 14.06, 15.41], [3.33, 9.37, 15.41], [3.54, 16.41, 15.42], [6.65, 11.72, 15.43], [1.62, 18.59, 17.03], [1.62, 14.22, 17.03], [4.95, 9.53, 17.11], [4.95, 13.91, 17.11], [3.32, 16.41, 18.71], [0.22, 11.72, 18.73], [0.0, 14.06, 18.73], [0.0, 9.37, 18.73], [6.43, 16.41, 18.73], [3.33, 11.72, 18.74], [1.71, 18.59, 20.34], [1.71, 14.22, 20.34], [5.03, 9.53, 20.43], [5.03, 13.91, 20.43], [0.0, 16.41, 22.03], [3.11, 11.72, 22.04], [3.33, 14.06, 22.04], [3.33, 9.37, 22.04], [3.54, 16.41, 22.05], [6.65, 11.72, 22.06], [1.62, 18.59, 23.66], [1.62, 14.22, 23.66], [4.95, 9.53, 23.75], [4.95, 13.91, 23.75], [3.3, 16.38, 25.25], [0.18, 11.72, 25.47], [6.63, 14.07, 25.37], [6.65, 9.38, 25.35], [6.45, 16.42, 25.34], [3.33, 11.7, 25.4], [1.78, 18.59, 26.82], [1.6, 14.3, 27.24], [5.02, 9.34, 27.3], [4.84, 14.11, 26.9], [6.58, 16.43, 28.58], [3.07, 11.76, 28.66], [3.49, 14.07, 28.69], [3.1, 9.32, 28.72], [3.38, 16.52, 29.08], [6.57, 11.63, 28.66], [1.22, 0.12, 29.95], [5.45, 13.99, 29.96], [3.45, 16.14, 42.84], [0.18, 16.79, 42.69], [1.63, 13.19, 41.98], [4.97, 13.93, 41.84], [6.5, 15.2, 39.64], [3.22, 15.92, 39.42], [4.6, 12.29, 38.7], [1.32, 12.98, 38.5], [2.85, 14.3, 36.36], [6.21, 14.99, 36.21], [3.18, 17.62, 35.49], [4.23, 11.99, 35.19], [5.82, 13.48, 33.1], [2.53, 14.19, 32.97], [6.26, 16.75, 32.28], [3.01, 17.35, 32.22], [5.66, 3.64, 42.84], [2.4, 4.29, 42.69], [3.84, 0.69, 41.98], [0.54, 1.43, 41.84], [2.06, 2.7, 39.64], [5.44, 3.42, 39.42], [0.16, 18.54, 38.7], [3.54, 0.48, 38.5], [5.07, 1.81, 36.38], [1.8, 2.52, 36.15], [5.32, 5.09, 35.66], [6.55, 18.31, 35.33], [1.39, 0.85, 33.14], [4.74, 1.53, 32.91], [1.59, 4.14, 32.11], [4.81, 4.74, 32.56], [1.23, 9.89, 42.84], [4.61, 10.54, 42.69], [6.06, 6.94, 41.98], [2.76, 7.68, 41.84], [4.28, 8.95, 39.64], [1.0, 9.67, 39.42], [2.38, 6.04, 38.7], [5.75, 6.73, 38.5], [0.51, 8.12, 36.31], [3.88, 8.73, 36.14], [0.87, 11.39, 35.37], [2.06, 5.92, 35.15], [3.3, 7.26, 32.74], [6.65, 7.57, 32.94], [4.14, 10.54, 32.12], [0.82, 11.57, 31.53]], "relaxed_positions_A": [[0.98, 4.7, 7.56], [5.63, 0.01, 7.57], [6.6, 7.0, 8.98], [3.2, 2.33, 8.73], [3.0, 4.68, 8.72], [3.62, 18.74, 8.74], [3.45, 7.0, 8.73], [0.02, 2.32, 8.99], [1.6, 9.25, 10.24], [1.73, 4.81, 10.6], [4.89, 0.12, 10.63], [5.02, 4.56, 10.3], [3.32, 7.05, 12.1], [0.2, 2.34, 12.12], [6.64, 4.68, 12.14], [0.02, 18.75, 12.13], [6.45, 7.03, 12.12], [3.34, 2.37, 12.13], [1.71, 9.22, 13.71], [1.71, 4.84, 13.71], [5.03, 0.16, 13.8], [5.03, 4.53, 13.8], [0.0, 7.03, 15.4], [3.11, 2.34, 15.41], [3.33, 4.69, 15.41], [3.33, 0.0, 15.41], [3.54, 7.03, 15.42], [6.65, 2.34, 15.43], [1.62, 9.22, 17.03], [1.62, 4.84, 17.03], [4.95, 0.16, 17.11], [4.95, 4.53, 17.11], [3.32, 7.03, 18.71], [0.22, 2.34, 18.73], [0.0, 4.69, 18.73], [0.0, 0.0, 18.73], [6.43, 7.03, 18.73], [3.33, 2.34, 18.74], [1.71, 9.22, 20.34], [1.71, 4.84, 20.34], [5.03, 0.16, 20.43], [5.03, 4.53, 20.43], [0.0, 7.03, 22.03], [3.11, 2.34, 22.04], [3.33, 4.69, 22.04], [3.33, 0.0, 22.04], [3.54, 7.03, 22.05], [6.65, 2.34, 22.06], [1.62, 9.22, 23.66], [1.62, 4.84, 23.66], [4.95, 0.16, 23.75], [4.95, 4.53, 23.75], [3.32, 7.03, 25.27], [0.15, 2.35, 25.37], [-0.0, 4.71, 25.29], [6.63, 18.73, 25.33], [6.47, 7.05, 25.29], [3.33, 2.35, 25.31], [1.78, 9.14, 26.85], [1.62, 4.82, 27.15], [5.08, 0.03, 27.28], [4.87, 4.72, 26.79], [6.59, 6.99, 28.42], [3.29, 2.38, 28.55], [3.54, 4.71, 28.58], [3.12, 0.06, 28.57], [3.43, 6.97, 29.05], [0.11, 2.38, 28.43], [1.13, 9.07, 29.91], [5.54, 4.61, 29.74], [0.98, 14.07, 7.56], [5.63, 9.38, 7.57], [6.6, 16.38, 8.98], [3.2, 11.7, 8.73], [3.0, 14.05, 8.72], [3.62, 9.36, 8.74], [3.45, 16.37, 8.73], [0.02, 11.7, 8.99], [1.6, 18.62, 10.24], [1.73, 14.18, 10.6], [4.89, 9.49, 10.63], [5.02, 13.94, 10.3], [3.32, 16.42, 12.1], [0.2, 11.71, 12.12], [6.64, 14.06, 12.14], [0.02, 9.37, 12.13], [6.45, 16.4, 12.12], [3.34, 11.75, 12.13], [1.71, 18.59, 13.71], [1.71, 14.22, 13.71], [5.03, 9.53, 13.8], [5.03, 13.91, 13.8], [0.0, 16.41, 15.4], [3.11, 11.72, 15.41], [3.33, 14.06, 15.41], [3.33, 9.37, 15.41], [3.54, 16.41, 15.42], [6.65, 11.72, 15.43], [1.62, 18.59, 17.03], [1.62, 14.22, 17.03], [4.95, 9.53, 17.11], [4.95, 13.91, 17.11], [3.32, 16.41, 18.71], [0.22, 11.72, 18.73], [0.0, 14.06, 18.73], [0.0, 9.37, 18.73], [6.43, 16.41, 18.73], [3.33, 11.72, 18.74], [1.71, 18.59, 20.34], [1.71, 14.22, 20.34], [5.03, 9.53, 20.43], [5.03, 13.91, 20.43], [0.0, 16.41, 22.03], [3.11, 11.72, 22.04], [3.33, 14.06, 22.04], [3.33, 9.37, 22.04], [3.54, 16.41, 22.05], [6.65, 11.72, 22.06], [1.62, 18.59, 23.66], [1.62, 14.22, 23.66], [4.95, 9.53, 23.75], [4.95, 13.91, 23.75], [3.3, 16.38, 25.29], [0.17, 11.73, 25.45], [6.63, 14.07, 25.39], [6.64, 9.39, 25.36], [6.46, 16.42, 25.34], [3.31, 11.7, 25.44], [1.79, 18.63, 26.82], [1.56, 14.3, 27.26], [5.0, 9.37, 27.29], [4.81, 14.12, 26.89], [6.57, 16.43, 28.68], [3.03, 11.76, 28.65], [3.46, 14.08, 28.68], [3.06, 9.32, 28.74], [3.33, 16.51, 29.03], [6.5, 11.6, 28.76], [1.24, 0.17, 29.95], [5.37, 13.98, 29.97], [3.52, 16.16, 42.88], [0.25, 16.81, 42.73], [1.7, 13.2, 42.02], [5.05, 13.95, 41.88], [6.57, 15.22, 39.68], [3.29, 15.94, 39.46], [4.67, 12.31, 38.74], [1.39, 13.0, 38.53], [2.9, 14.29, 36.38], [6.25, 14.97, 36.19], [3.22, 17.62, 35.53], [4.29, 12.0, 35.18], [5.86, 13.44, 33.1], [2.57, 14.17, 32.97], [6.28, 16.73, 32.18], [3.04, 17.33, 32.23], [5.74, 3.66, 42.88], [2.47, 4.31, 42.73], [3.92, 0.71, 42.02], [0.61, 1.45, 41.88], [2.14, 2.72, 39.68], [5.51, 3.44, 39.46], [0.24, 18.56, 38.74], [3.61, 0.5, 38.53], [5.12, 1.79, 36.42], [1.85, 2.5, 36.13], [5.4, 5.08, 35.71], [6.58, 18.29, 35.35], [1.41, 0.81, 33.17], [4.76, 1.49, 32.92], [1.64, 4.11, 32.05], [4.88, 4.69, 32.63], [1.3, 9.91, 42.88], [4.68, 10.56, 42.73], [6.13, 6.96, 42.02], [2.83, 7.7, 41.88], [4.35, 8.97, 39.68], [1.07, 9.69, 39.46], [2.45, 6.06, 38.74], [5.83, 6.75, 38.53], [0.6, 8.12, 36.37], [3.96, 8.72, 36.15], [0.93, 11.37, 35.35], [2.14, 5.89, 35.19], [3.39, 7.21, 32.79], [6.72, 7.54, 33.01], [4.21, 10.48, 31.94], [0.86, 11.57, 31.52]], "largest_force_eV_per_A": 0.027}, "notes_on_the_results": {"warnings": ["Ca₃SiO's bare levels, and so the dipole, are those of its partly filled plane, and may be far from a real surface's. So may the line-up, where the crystals hardly bond.", "The Fermi level has reached r²SCAN's own valence band, whose carriers hold it back, so the barriers are less sure. The edges are read just behind the relaxed atoms.", "A negative barrier's size isn't reliable, since the edges were corrected after the charge had settled, and the k-mesh misses the band's extremum. It means that there is little or no barrier, and that the other is about the gap."]}, "run_times": ["structure search with the learned potential PET-MAD and D3 (188 atoms): 424 s on 16 vCPUs (AMD EPYC).", "r²SCAN+rVV10 potentials and edges of a bulk crystal in our DFT code (20 atoms): 6 s on 16 vCPUs (AMD EPYC).", "HSE06 band edges of a bulk crystal in our DFT code (20 atoms): 9 s on 60 vCPUs (AMD EPYC).", "r²SCAN+rVV10 relaxation of a slab in our DFT code, 4 runs (48 to 188 atoms): 146 to 2,154 s each on 16 vCPUs (AMD EPYC, Intel Xeon).", "r²SCAN+rVV10 single point of a slab in our DFT code, 3 runs (188 atoms): 417 to 616 s each on 60 vCPUs (Intel Xeon).", "r²SCAN+rVV10 relaxation of a slab in our DFT code, 3 runs (140 atoms): 1,334 to 2,096 s each on 16 vCPUs (AMD EPYC, Intel Xeon).", "r²SCAN+rVV10 single point of a slab in our DFT code, 3 runs (140 atoms): 873 to 1,003 s each on 16 vCPUs (AMD EPYC).", "r²SCAN+rVV10 single point of a slab in our DFT code (48 atoms): 48 s on 16 vCPUs (AMD EPYC)."]}